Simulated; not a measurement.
{"material": "P4/nmm PrSF(001) on P4/nmm BaHBr(001)", "family": "junctions of semiconductors and insulators", "design": {"substrate": "BaHBr", "film": "PrSF", "fit": 1}, "method": "One abrupt interface between two stoichiometric slabs in vacuum, at 0 K, with the film strained to the substrate. Indices are on the axes of each space group's standard setting. Each crystal was relaxed beforehand in r²SCAN+rVV10 in VASP. The learned potential PET-MAD ranked its faces and endings, and with D3 chose the arrangement, and but for magnetic metals and some other magnets set the film's thinning and inner displacements and each slab's far face, which DFT holds as they are. r²SCAN+rVV10 in our DFT code (PAW, 480 eV, dipole correction) relaxed up to 6 Å on each side of the interface, and the same atoms of each slab alone, for up to three pairs of endings. The values are those of the pair with the highest work of separation less the cost of its two cuts, which is the potential's less what the bare slabs gain in DFT. Band edges are those of the unstrained bulk crystals in HSE06, plus any spin–orbit shift from r²SCAN in VASP, lined up by the atoms' potentials in each slab's middle, and followed to the interface along any field there.", "check_against_measurements": {"summary": "The valence offsets were compared with published measurements on 103 pairs, whatever face was measured, and the conduction offsets on 40, many of them derived from measured gaps. They were 0.91 and 0.93 eV off (root mean square). Half of the valence offsets were within 0.38 eV, but 19 missed by over 1 eV, and the worst by 3.9 eV. Sorted afterwards, those with a face that is said to be made neutral by a partly filled plane, or with a warning of a field, did no better than predicting no change, and those with a gap of over 6 eV were about 1.2 eV off. The work and the dipole are unchecked. About a fifth of the library was added after this comparison: most of its magnets, ordered alloys and semimetals, every crystal of over 24 atoms, and those with Pr, Nd or a noble gas.", "properties": {"valence offset": {"bar": "missed, with a mean error in a change of 0.92 eV, against a bar of 0.35 and 1.76 for predicting no change", "least_change_taken_as_resolved": "0.95 eV"}, "conduction offset": {"bar": "missed, with a mean error in a change of 0.70 eV, against a bar of 0.35 and 1.42 for predicting no change", "least_change_taken_as_resolved": "0.95 eV"}}}, "warnings": ["The 4f electrons of Pr are held in the core, as for a trivalent atom, by pslibrary's PAW files with an added f projector that was set by agreement with VASP.", "In real PrSF, 4f levels can lie inside this gap, which may then be narrower, and neither code has them.", "Nothing tests how far the two crystals would react in time, or whether this interface could be grown. Other faces, endings or oxygen contents can give very different values."], "substrate": {"formula": "BaHBr", "space_group": "P4/nmm", "lattice_lengths_A": [4.518, 4.518, 7.338], "face": "(001)", "cells_in_the_ending": 1, "outer_planes_before_relaxing": "Br, Ba at 1.1 Å, H₂ at 2.5 Å", "on_the_relaxed_bare_face": "each element's outermost atom lies at a depth of 0.0 Å for Br, 1.2 Å for Ba and 2.6 Å for H", "hse06_gap_eV": 4.08, "r2scan_rvv10_gap_without_spin_orbit_coupling_eV": 3.44, "spin_orbit_coupling_included": true, "bare_ionisation_energy_eV": 6.38, "bare_electron_affinity_eV": 2.3}, "film": {"formula": "PrSF", "space_group": "P4/nmm", "lattice_lengths_A": [3.972, 3.972, 6.928], "face": "(001)", "cells_in_the_ending": 1, "outer_planes_before_relaxing": "S, Pr at 0.8 Å, F₂ at 2.4 Å", "on_the_relaxed_bare_face": "each element's outermost atom lies at a depth of 0.0 Å for S, 0.9 Å for Pr and 2.5 Å for F", "note": "The lattice lengths are the unstrained crystal's, and the bare levels the strained film's.", "hse06_gap_eV": 2.08, "r2scan_rvv10_gap_without_spin_orbit_coupling_eV": 1.63, "spin_orbit_coupling_included": true, "bare_ionisation_energy_eV": 6.88, "bare_electron_affinity_eV": 4.81}, "fit": "5 cells of PrSF(001) on 4 of BaHBr(001), with [2-10] along [100], in 81.6 Å² and 162 atoms; the film is strained by +1.7% and +1.7% in the plane and −1.8% along its normal", "values": {"valence_offset_eV": -0.33, "conduction_offset_eV": -2.34, "work_of_separation_J_per_m2": 0.25, "shortest_distance_across_A": 3.37, "interface_dipole_eV": 0.17, "alignment": "staggered (type II), with the lower conduction edge in PrSF and the higher valence edge in BaHBr"}, "standard_errors": {}, "definitions": {"valence_offset_eV": "The film's valence edge less the substrate's.", "conduction_offset_eV": "The film's conduction edge less the substrate's.", "work_of_separation_J_per_m2": "The energy to part the interface into two relaxed slabs, with the film still strained.", "shortest_distance_across_A": "The shortest distance between an atom of the substrate and one of the film.", "interface_dipole_eV": "How far joining raises the film's levels against the substrate's, from where a common vacuum level puts them."}, "search": ["the learned potential PET-MAD, with D3's dispersion, relaxed 32 placings, and has a work of separation of 0.33 J/m² for this one", "BaHBr ends, before relaxing and in one cell of its face, in Br, Ba at 1.1 Å, H₂ at 2.5 Å", "PrSF ends, before relaxing and in one cell of its face, in S, Pr at 0.8 Å, F₂ at 2.4 Å", "the potential has no spin, and was given La in place of Pr"], "other_endings": [], "bonding": "shortest distance across 3.37 Å (Pr–Br, the film's atom first); contacts within 1.17 times their covalent radii and 0.7 Å of both atoms' shortest: Pr–Br 2.4 per nm² at 3.37–3.45 Å", "structure": {"cell_A": [[9.036, 0.0, 0.0], [0.0, 9.036, 0.0], [0.0, 0.0, 56.0]], "symbols": "Br Ba H H Ba Br Br Ba H H Ba Br Br Ba H H Ba Br Br Ba H H Ba Br Br Ba H H Ba Br Br Ba H H Ba Br Br Ba H H Ba Br Br Ba H H Ba Br Br Ba H H Ba Br Br Ba H H Ba Br Br Ba H H Ba Br Br Ba H H Ba Br S Pr F F Pr S S Pr F F Pr S S Pr F F Pr S S Pr F F Pr S S Pr F F Pr S S Pr F F Pr S S Pr F F Pr S S Pr F F Pr S S Pr F F Pr S S Pr F F Pr S S Pr F F Pr S S Pr F F Pr S S Pr F F Pr S S Pr F F Pr S S Pr F F Pr S", "substrate_atoms": 72, "positions_from_the_learned_potential_A": [[2.26, 0.0, 7.4], [0.0, 2.26, 8.58], [0.0, 9.04, 9.99], [2.25, 2.26, 9.99], [2.25, 0.0, 11.41], [0.0, 2.26, 12.49], [2.26, 0.0, 14.78], [0.0, 2.26, 15.88], [0.0, 0.0, 17.31], [2.26, 2.26, 17.31], [2.26, 0.0, 18.73], [0.0, 2.26, 19.83], [2.26, 0.0, 22.12], [9.02, 2.25, 23.29], [9.04, 0.0, 24.62], [2.28, 2.25, 24.62], [2.28, 9.0, 26.15], [8.98, 2.27, 26.81], [2.26, 4.52, 7.4], [0.0, 6.78, 8.58], [0.0, 4.52, 9.99], [2.25, 6.78, 9.99], [2.25, 4.52, 11.41], [0.0, 6.78, 12.49], [2.26, 4.52, 14.78], [0.0, 6.78, 15.88], [0.0, 4.52, 17.31], [2.26, 6.78, 17.31], [2.26, 4.52, 18.73], [0.0, 6.78, 19.83], [2.26, 4.52, 22.12], [0.01, 6.8, 23.29], [0.0, 4.51, 24.58], [2.34, 6.77, 24.63], [2.27, 4.5, 26.03], [0.06, 6.76, 26.79], [6.78, 0.0, 7.4], [4.52, 2.26, 8.58], [4.52, 9.04, 9.99], [6.77, 2.26, 9.99], [6.77, 0.0, 11.41], [4.52, 2.26, 12.49], [6.78, 0.0, 14.78], [4.52, 2.26, 15.88], [4.52, 0.0, 17.31], [6.78, 2.26, 17.31], [6.78, 0.0, 18.73], [4.52, 2.26, 19.83], [6.78, 0.0, 22.12], [4.5, 2.25, 23.22], [4.52, 0.01, 24.65], [6.69, 2.27, 24.63], [6.76, 0.05, 26.13], [4.36, 2.24, 27.17], [6.78, 4.52, 7.4], [4.52, 6.78, 8.58], [4.52, 4.52, 9.99], [6.77, 6.78, 9.99], [6.77, 4.52, 11.41], [4.52, 6.78, 12.49], [6.78, 4.52, 14.78], [4.52, 6.78, 15.88], [4.52, 4.52, 17.31], [6.78, 6.78, 17.31], [6.78, 4.52, 18.73], [4.52, 6.78, 19.83], [6.78, 4.52, 22.12], [4.53, 6.8, 23.23], [4.52, 4.52, 24.64], [6.76, 6.79, 24.61], [6.76, 4.55, 26.02], [4.67, 6.83, 27.12], [1.85, 5.51, 48.6], [4.56, 4.6, 47.7], [3.66, 6.41, 46.09], [2.75, 3.7, 46.09], [1.84, 5.5, 44.48], [4.55, 4.6, 43.65], [1.84, 5.51, 41.58], [4.55, 4.6, 40.77], [3.65, 6.41, 39.22], [2.75, 3.7, 39.21], [1.84, 5.51, 37.66], [4.55, 4.6, 36.85], [1.84, 5.51, 34.78], [4.55, 4.6, 33.96], [3.64, 6.46, 32.3], [2.79, 3.71, 32.37], [1.84, 5.5, 30.83], [4.57, 4.59, 29.87], [3.66, 1.9, 48.6], [6.37, 0.99, 47.7], [5.47, 2.8, 46.09], [4.56, 0.08, 46.09], [3.65, 1.89, 44.48], [6.36, 0.99, 43.65], [3.65, 1.89, 41.58], [6.36, 0.99, 40.77], [5.46, 2.8, 39.22], [4.55, 0.09, 39.21], [3.65, 1.89, 37.66], [6.36, 0.99, 36.85], [3.65, 1.89, 34.78], [6.35, 0.97, 33.96], [5.47, 2.74, 32.31], [4.55, 0.08, 32.25], [3.66, 1.9, 30.65], [6.48, 0.89, 29.7], [7.28, 3.7, 48.6], [0.95, 2.8, 47.7], [0.05, 4.6, 46.09], [8.17, 1.89, 46.09], [7.26, 3.7, 44.48], [0.94, 2.8, 43.65], [7.27, 3.7, 41.58], [0.94, 2.8, 40.77], [0.04, 4.6, 39.22], [8.17, 1.89, 39.21], [7.26, 3.7, 37.66], [0.94, 2.8, 36.85], [7.27, 3.7, 34.78], [0.96, 2.79, 33.97], [0.04, 4.6, 32.4], [8.17, 1.88, 32.34], [7.27, 3.7, 30.84], [1.01, 2.9, 29.92], [0.05, 0.09, 48.6], [2.76, 8.22, 47.7], [1.85, 0.99, 46.09], [0.94, 7.31, 46.09], [0.03, 0.08, 44.48], [2.75, 8.22, 43.65], [0.04, 0.09, 41.58], [2.75, 8.22, 40.77], [1.84, 0.99, 39.22], [0.94, 7.31, 39.21], [0.04, 0.09, 37.66], [2.75, 8.22, 36.85], [0.04, 0.09, 34.78], [2.76, 8.23, 33.96], [1.86, 0.98, 32.33], [0.95, 7.33, 32.34], [0.04, 0.08, 30.78], [2.62, 8.29, 29.68], [5.47, 7.32, 48.6], [8.18, 6.41, 47.7], [7.27, 8.22, 46.09], [6.36, 5.5, 46.09], [5.46, 7.31, 44.48], [8.17, 6.41, 43.65], [5.46, 7.31, 41.58], [8.17, 6.41, 40.77], [7.26, 8.22, 39.22], [6.36, 5.51, 39.21], [5.46, 7.31, 37.66], [8.17, 6.41, 36.85], [5.46, 7.31, 34.78], [8.16, 6.42, 33.97], [7.25, 8.22, 32.34], [6.33, 5.49, 32.38], [5.46, 7.3, 30.67], [8.1, 6.33, 29.95]], "relaxed_positions_A": [[2.26, 0.0, 7.4], [0.0, 2.26, 8.58], [0.0, 9.04, 9.99], [2.25, 2.26, 9.99], [2.25, 0.0, 11.41], [0.0, 2.26, 12.49], [2.26, 0.0, 14.78], [0.0, 2.26, 15.88], [0.0, 0.0, 17.31], [2.26, 2.26, 17.31], [2.26, 0.0, 18.73], [0.0, 2.26, 19.83], [2.26, 0.0, 22.12], [9.02, 2.25, 23.25], [9.04, 0.0, 24.6], [2.3, 2.25, 24.62], [2.28, 9.0, 26.08], [8.96, 2.25, 26.87], [2.26, 4.52, 7.4], [0.0, 6.78, 8.58], [0.0, 4.52, 9.99], [2.25, 6.78, 9.99], [2.25, 4.52, 11.41], [0.0, 6.78, 12.49], [2.26, 4.52, 14.78], [0.0, 6.78, 15.88], [0.0, 4.52, 17.31], [2.26, 6.78, 17.31], [2.26, 4.52, 18.73], [0.0, 6.78, 19.83], [2.26, 4.52, 22.12], [0.02, 6.79, 23.26], [-0.0, 4.51, 24.6], [2.38, 6.76, 24.64], [2.27, 4.49, 26.02], [0.08, 6.78, 26.86], [6.78, 0.0, 7.4], [4.52, 2.26, 8.58], [4.52, 9.04, 9.99], [6.77, 2.26, 9.99], [6.77, 0.0, 11.41], [4.52, 2.26, 12.49], [6.78, 0.0, 14.78], [4.52, 2.26, 15.88], [4.52, 0.0, 17.31], [6.78, 2.26, 17.31], [6.78, 0.0, 18.73], [4.52, 2.26, 19.83], [6.78, 0.0, 22.12], [4.5, 2.25, 23.16], [4.52, 0.01, 24.65], [6.65, 2.29, 24.64], [6.76, 0.04, 26.07], [4.26, 2.19, 27.38], [6.78, 4.52, 7.4], [4.52, 6.78, 8.58], [4.52, 4.52, 9.99], [6.77, 6.78, 9.99], [6.77, 4.52, 11.41], [4.52, 6.78, 12.49], [6.78, 4.52, 14.78], [4.52, 6.78, 15.88], [4.52, 4.52, 17.31], [6.78, 6.78, 17.31], [6.78, 4.52, 18.73], [4.52, 6.78, 19.83], [6.78, 4.52, 22.12], [4.54, 6.79, 23.17], [4.52, 4.52, 24.67], [6.75, 6.79, 24.62], [6.77, 4.55, 26.02], [4.76, 6.88, 27.34], [1.85, 5.5, 48.54], [4.56, 4.59, 47.65], [3.66, 6.4, 46.03], [2.75, 3.69, 46.03], [1.84, 5.5, 44.43], [4.55, 4.59, 43.6], [1.84, 5.5, 41.53], [4.55, 4.6, 40.71], [3.65, 6.4, 39.16], [2.74, 3.69, 39.16], [1.84, 5.5, 37.61], [4.55, 4.59, 36.8], [1.84, 5.5, 34.72], [4.55, 4.59, 33.9], [3.64, 6.46, 32.33], [2.78, 3.7, 32.4], [1.84, 5.5, 30.89], [4.56, 4.59, 29.99], [3.66, 1.89, 48.54], [6.37, 0.98, 47.65], [5.46, 2.79, 46.03], [4.56, 0.07, 46.03], [3.65, 1.88, 44.43], [6.36, 0.98, 43.6], [3.65, 1.88, 41.53], [6.36, 0.98, 40.71], [5.46, 2.79, 39.16], [4.55, 0.08, 39.16], [3.65, 1.88, 37.61], [6.36, 0.98, 36.8], [3.65, 1.88, 34.72], [6.35, 0.97, 33.91], [5.46, 2.72, 32.33], [4.55, 0.07, 32.27], [3.67, 1.89, 30.68], [6.48, 0.92, 29.82], [7.27, 3.69, 48.54], [0.95, 2.79, 47.65], [0.04, 4.59, 46.03], [8.17, 1.88, 46.03], [7.26, 3.69, 44.43], [0.94, 2.79, 43.6], [7.26, 3.69, 41.53], [0.94, 2.79, 40.71], [0.03, 4.59, 39.16], [8.17, 1.88, 39.16], [7.26, 3.69, 37.61], [0.94, 2.79, 36.8], [7.26, 3.69, 34.72], [0.96, 2.78, 33.91], [0.04, 4.59, 32.43], [8.17, 1.87, 32.37], [7.27, 3.69, 30.9], [0.99, 2.88, 30.02], [0.05, 0.08, 48.54], [2.75, 8.21, 47.65], [1.85, 0.98, 46.03], [0.94, 7.3, 46.03], [0.03, 0.07, 44.43], [2.75, 8.21, 43.6], [0.03, 0.08, 41.53], [2.75, 8.21, 40.71], [1.84, 0.98, 39.16], [0.94, 7.3, 39.16], [0.03, 0.08, 37.61], [2.75, 8.21, 36.8], [0.03, 0.08, 34.72], [2.76, 8.22, 33.91], [1.86, 0.98, 32.35], [0.94, 7.32, 32.37], [0.03, 0.08, 30.85], [2.61, 8.25, 29.81], [5.47, 7.31, 48.54], [8.18, 6.4, 47.65], [7.27, 8.21, 46.03], [6.36, 5.49, 46.03], [5.45, 7.3, 44.43], [8.17, 6.4, 43.6], [5.46, 7.31, 41.53], [8.17, 6.4, 40.71], [7.26, 8.21, 39.16], [6.36, 5.5, 39.16], [5.45, 7.3, 37.61], [8.17, 6.4, 36.8], [5.46, 7.31, 34.72], [8.15, 6.41, 33.91], [7.24, 8.22, 32.37], [6.32, 5.49, 32.4], [5.44, 7.3, 30.7], [8.11, 6.33, 30.05]], "largest_force_eV_per_A": 0.019}, "run_times": ["structure search with the learned potential PET-MAD and D3 (162 atoms): 216 s on 16 vCPUs (AMD EPYC).", "r²SCAN+rVV10 potentials and edges of a bulk crystal in our DFT code, 2 runs (6 atoms): 4 to 6 s each on 16 vCPUs (AMD EPYC, Intel Xeon).", "HSE06 band edges of a bulk crystal in our DFT code (6 atoms): 5 s on 16 vCPUs (AMD EPYC).", "HSE06 band edges of a bulk crystal in our DFT code (6 atoms): 21 s on 16 vCPUs (Intel Xeon).", "r²SCAN+rVV10 relaxation of a slab in our DFT code, 3 runs (72 to 162 atoms): 22 to 669 s each on 16 vCPUs (Intel Xeon).", "r²SCAN+rVV10 single point of a slab in our DFT code, 3 runs (72 to 162 atoms): 71 to 1,024 s each on 16 vCPUs (Intel Xeon)."]}